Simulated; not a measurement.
{"material": "P4₂/m La₂Pd₂O₅(110) on P6₃/mmc WS₂(0001)", "family": "junctions of semiconductors and insulators", "design": {"substrate": "WS2", "film": "La2Pd2O5", "fit": 1}, "method": "One abrupt interface between two stoichiometric slabs in vacuum, at 0 K, with the film strained to the substrate. Indices are on the axes of each space group's standard setting. Each crystal was relaxed beforehand in r²SCAN+rVV10 in VASP. The learned potential PET-MAD ranked its faces and endings, and with D3 chose the arrangement, and but for magnetic metals and some other magnets set the film's thinning and inner displacements and each slab's far face, which DFT holds as they are. r²SCAN+rVV10 in our DFT code (PAW, 480 eV, dipole correction) relaxed up to 6 Å on each side of the interface, and the same atoms of each slab alone, for up to three pairs of endings. The values are those of the pair with the highest work of separation less the cost of its two cuts, which is the potential's less what the bare slabs gain in DFT. Band edges are those of the unstrained bulk crystals in HSE06, plus any spin–orbit shift from r²SCAN in VASP, lined up by the atoms' potentials in each slab's middle, and followed to the interface along any field there.", "check_against_measurements": {"summary": "The valence offsets were compared with published measurements on 103 pairs, whatever face was measured, and the conduction offsets on 40, many of them derived from measured gaps. They were 0.91 and 0.93 eV off (root mean square). Half of the valence offsets were within 0.38 eV, but 19 missed by over 1 eV, and the worst by 3.9 eV. Sorted afterwards, those with a face that is said to be made neutral by a partly filled plane, or with a warning of a field, did no better than predicting no change, and those with a gap of over 6 eV were about 1.2 eV off. The work and the dipole are unchecked. About a fifth of the library was added after this comparison: most of its magnets, ordered alloys and semimetals, every crystal of over 24 atoms, and those with Pr, Nd or a noble gas.", "properties": {"valence offset": {"bar": "missed, with a mean error in a change of 0.92 eV, against a bar of 0.35 and 1.76 for predicting no change", "least_change_taken_as_resolved": "0.95 eV"}, "conduction offset": {"bar": "missed, with a mean error in a change of 0.70 eV, against a bar of 0.35 and 1.42 for predicting no change", "least_change_taken_as_resolved": "0.95 eV"}}}, "warnings": ["Nothing tests how far the two crystals would react in time, or whether this interface could be grown. Other faces, endings or oxygen contents can give very different values."], "caution": "Some of these results are doubtful; see the notes after them.", "substrate": {"formula": "WS2", "space_group": "P6_3/mmc", "lattice_lengths_A": [3.167, 3.167, 12.419], "face": "(0001)", "cells_in_the_ending": 1, "outer_planes_before_relaxing": "S, W at 1.6 Å", "on_the_relaxed_bare_face": "each element's outermost atom lies at a depth of 0.0 Å for S and 1.6 Å for W", "hse06_gap_eV": 1.5, "r2scan_rvv10_gap_without_spin_orbit_coupling_eV": 1.11, "spin_orbit_coupling_included": true, "bare_ionisation_energy_eV": 5.45, "bare_electron_affinity_eV": 3.95}, "film": {"formula": "La2Pd2O5", "space_group": "P4_2/m", "lattice_lengths_A": [6.678, 6.678, 5.611], "face": "(110)", "cells_in_the_ending": 1, "outer_planes_before_relaxing": "LaO₂, Pd at 0.5 Å, LaO₂ at 1.0 Å, Pd at 1.4 Å", "on_the_relaxed_bare_face": "each element's outermost atom lies at a depth of 0.0 Å for O, 0.2 Å for La and 0.4 Å for Pd", "note": "The lattice lengths are the unstrained crystal's, and the bare levels the strained film's.", "hse06_gap_eV": 2.86, "r2scan_rvv10_gap_without_spin_orbit_coupling_eV": 1.48, "spin_orbit_coupling_included": true, "bare_ionisation_energy_eV": 4.85, "bare_electron_affinity_eV": 1.99}, "fit": "1 cell of La₂Pd₂O₅(110) on 6 of WS₂(0001), with [001] along [1-100], in 52.1 Å² and 162 atoms; the film is strained by +0.6% and −2.2% in the plane and +1.1% along its normal", "values": {"valence_offset_eV": -0.26, "conduction_offset_eV": 1.09, "work_of_separation_J_per_m2": 0.62, "shortest_distance_across_A": 2.77, "interface_dipole_eV": -0.87, "alignment": "straddling (type I), with the lower conduction edge in WS₂ and the higher valence edge in WS₂"}, "standard_errors": {}, "definitions": {"valence_offset_eV": "The film's valence edge less the substrate's.", "conduction_offset_eV": "The film's conduction edge less the substrate's.", "work_of_separation_J_per_m2": "The energy to part the interface into two relaxed slabs, with the film still strained.", "shortest_distance_across_A": "The shortest distance between an atom of the substrate and one of the film.", "interface_dipole_eV": "How far joining raises the film's levels against the substrate's, from where a common vacuum level puts them."}, "search": ["the learned potential PET-MAD, with D3's dispersion, relaxed 32 placings of 2 pairs of endings, and has a work of separation of 0.92 J/m² for this one", "WS₂ ends, before relaxing and in one cell of its face, in S, W at 1.6 Å", "La₂Pd₂O₅ ends, before relaxing and in one cell of its face, in LaO₂, Pd at 0.5 Å, LaO₂ at 1.0 Å, Pd at 1.4 Å"], "other_endings": ["in the same DFT with La₂Pd₂O₅ ending in La, O₂ at 1.1 Å, Pd at 1.6 Å, LaO₂ at 2.1 Å, which ranks 0.25 J/m² behind: valence offset +0.56 eV, conduction offset +1.91 eV, dipole −1.99 eV and work of separation 0.36 J/m², with a bare ionisation energy of 2.90 eV for La₂Pd₂O₅ and La–S nearest across (its joined cell's furthest atom, of S, moved 1.85 Å; less sure, for charge in r²SCAN's own bands, a rearranged joined cell and a rearranged bare slab)"], "bonding": "shortest distance across 2.77 Å (O–S, the film's atom first); contacts within 1.17 times their covalent radii and 0.7 Å of both atoms' shortest: La–S 5.8 per nm² at 3.12–3.47 Å", "structure": {"cell_A": [[0.0, 5.486, 0.0], [-9.502, 0.0, 0.0], [0.0, 0.0, 60.48]], "symbols": "S W S S W S S W S S W S S W S S W S S W S S W S S W S S W S S W S S W S S W S S W S S W S S W S S W S S W S S W S S W S S W S S W S S W S S W S O O La Pd O O La Pd O O Pd La O O Pd La O O O O La Pd O O La Pd O O Pd La O O Pd La O O O O La Pd O O La Pd O O Pd La O O Pd La O O O O La Pd O O La Pd O O Pd La O O Pd La O O O O La Pd O O La Pd O O Pd La O O Pd La O O", "substrate_atoms": 72, "positions_from_the_learned_potential_A": [[-4.75, 0.91, 6.89], [-6.34, 1.83, 8.45], [-4.75, 0.91, 10.01], [-6.33, 1.83, 13.06], [-4.75, 0.91, 14.63], [-6.33, 1.83, 16.19], [-4.75, 0.91, 19.27], [-6.33, 1.83, 20.83], [-4.75, 0.91, 22.4], [-4.74, 2.72, 25.39], [-3.18, 1.81, 26.96], [-4.76, 2.72, 28.51], [-6.33, 3.66, 6.89], [-7.92, 4.57, 8.45], [-6.33, 3.66, 10.01], [-7.92, 4.57, 13.06], [-6.33, 3.66, 14.63], [-7.92, 4.57, 16.19], [-6.33, 3.66, 19.27], [-7.92, 4.57, 20.83], [-6.33, 3.66, 22.4], [-6.33, 5.46, 25.39], [-4.75, 4.55, 26.96], [-6.32, 5.47, 28.52], [-1.58, 0.91, 6.89], [-3.17, 1.83, 8.45], [-1.58, 0.91, 10.01], [-3.17, 1.83, 13.06], [-1.58, 0.91, 14.63], [-3.17, 1.83, 16.19], [-1.58, 0.91, 19.27], [-3.17, 1.83, 20.83], [-1.58, 0.91, 22.4], [-1.57, 2.73, 25.42], [-9.5, 1.81, 26.98], [-1.62, 2.74, 28.53], [-3.17, 3.66, 6.89], [-4.75, 4.57, 8.45], [-3.17, 3.66, 10.01], [-4.75, 4.57, 13.06], [-3.17, 3.66, 14.63], [-4.75, 4.57, 16.19], [-3.17, 3.66, 19.27], [-4.75, 4.57, 20.83], [-3.17, 3.66, 22.4], [-3.16, 5.47, 25.41], [-1.57, 4.57, 26.98], [-3.18, 5.47, 28.53], [-7.92, 0.91, 6.89], [-0.0, 1.83, 8.45], [-7.92, 0.91, 10.01], [-0.0, 1.83, 13.06], [-7.92, 0.91, 14.63], [-0.0, 1.83, 16.19], [-7.92, 0.91, 19.27], [-0.0, 1.83, 20.83], [-7.92, 0.91, 22.4], [-7.92, 2.73, 25.41], [-6.32, 1.8, 26.95], [-7.87, 2.74, 28.51], [-9.5, 3.66, 6.89], [-1.58, 4.57, 8.45], [-9.5, 3.66, 10.01], [-1.58, 4.57, 13.06], [-0.0, 3.66, 14.63], [-1.58, 4.57, 16.19], [-0.0, 3.66, 19.27], [-1.58, 4.57, 20.83], [-0.0, 3.66, 22.4], [-9.5, 5.48, 25.42], [-7.91, 4.57, 26.97], [-9.49, 5.47, 28.57], [-6.98, 1.11, 53.59], [-6.98, 3.93, 53.59], [-2.26, 2.52, 53.42], [-5.54, 5.26, 53.19], [-4.01, 3.9, 52.79], [-4.01, 1.14, 52.79], [-8.65, 5.27, 52.56], [-7.24, 2.52, 52.24], [-1.18, 3.87, 52.03], [-1.18, 1.17, 52.03], [-4.52, 2.51, 51.37], [-2.92, 5.26, 51.05], [-7.78, 1.17, 50.77], [-7.79, 3.87, 50.78], [-6.34, 5.26, 50.4], [-0.37, 2.52, 50.1], [-4.89, 3.92, 49.94], [-4.89, 1.11, 49.94], [-2.1, 1.13, 48.97], [-2.1, 3.92, 48.98], [-6.64, 2.52, 48.81], [-0.69, 5.26, 48.44], [-8.77, 3.85, 48.05], [-8.77, 1.17, 48.04], [-4.13, 5.27, 47.83], [-2.5, 2.53, 47.53], [-5.89, 3.89, 47.08], [-5.89, 1.15, 47.07], [-9.27, 2.52, 46.61], [-7.65, 5.26, 46.32], [-3.0, 1.2, 46.1], [-3.01, 3.87, 46.1], [-1.58, 5.27, 45.71], [-5.14, 2.52, 45.31], [-0.16, 3.93, 45.18], [-0.15, 1.12, 45.18], [-6.86, 1.12, 44.19], [-6.87, 3.93, 44.2], [-1.89, 2.52, 44.06], [-5.44, 5.26, 43.66], [-4.02, 3.85, 43.28], [-4.02, 1.17, 43.27], [-8.88, 5.27, 43.06], [-7.25, 2.53, 42.76], [-1.14, 3.89, 42.3], [-1.14, 1.15, 42.3], [-4.52, 2.52, 41.84], [-2.9, 5.26, 41.54], [-7.76, 1.2, 41.32], [-7.76, 3.87, 41.33], [-6.33, 5.27, 40.94], [-0.38, 2.52, 40.54], [-4.92, 3.93, 40.41], [-4.91, 1.12, 40.41], [-2.11, 1.12, 39.42], [-2.12, 3.93, 39.42], [-6.64, 2.52, 39.29], [-0.69, 5.26, 38.89], [-8.77, 3.85, 38.51], [-8.77, 1.17, 38.5], [-4.13, 5.27, 38.29], [-2.5, 2.53, 37.99], [-5.89, 3.89, 37.53], [-5.89, 1.15, 37.53], [-9.27, 2.52, 37.07], [-7.65, 5.26, 36.77], [-3.0, 1.2, 36.55], [-3.01, 3.87, 36.56], [-1.58, 5.27, 36.17], [-5.11, 2.52, 35.79], [-0.18, 3.92, 35.63], [-0.18, 1.13, 35.63], [-6.86, 1.12, 34.69], [-6.86, 3.93, 34.69], [-1.9, 2.53, 34.43], [-5.42, 5.27, 34.2], [-3.98, 3.89, 33.81], [-3.98, 1.16, 33.81], [-8.91, 5.26, 33.55], [-7.24, 2.53, 33.27], [-1.12, 3.88, 32.6], [-1.12, 1.17, 32.61], [-4.56, 2.53, 32.4], [-3.07, 5.28, 31.96], [-7.77, 1.15, 31.89], [-7.77, 3.9, 31.9], [-6.29, 5.28, 31.46], [-9.48, 2.52, 31.12], [-4.85, 3.96, 31.08], [-4.85, 1.12, 31.06]], "relaxed_positions_A": [[-4.75, 0.91, 6.89], [-6.34, 1.83, 8.45], [-4.75, 0.91, 10.01], [-6.33, 1.83, 13.06], [-4.75, 0.91, 14.63], [-6.33, 1.83, 16.19], [-4.75, 0.91, 19.27], [-6.33, 1.83, 20.83], [-4.75, 0.91, 22.4], [-4.73, 2.72, 25.47], [-3.18, 1.81, 27.05], [-4.74, 2.72, 28.63], [-6.33, 3.66, 6.89], [-7.92, 4.57, 8.45], [-6.33, 3.66, 10.01], [-7.92, 4.57, 13.06], [-6.33, 3.66, 14.63], [-7.92, 4.57, 16.19], [-6.33, 3.66, 19.27], [-7.92, 4.57, 20.83], [-6.33, 3.66, 22.4], [-6.31, 5.46, 25.48], [-4.74, 4.54, 27.05], [-6.3, 5.47, 28.62], [-1.58, 0.91, 6.89], [-3.17, 1.83, 8.45], [-1.58, 0.91, 10.01], [-3.17, 1.83, 13.06], [-1.58, 0.91, 14.63], [-3.17, 1.83, 16.19], [-1.58, 0.91, 19.27], [-3.17, 1.83, 20.83], [-1.58, 0.91, 22.4], [-1.57, 2.73, 25.5], [-9.48, 1.81, 27.06], [-1.6, 2.73, 28.6], [-3.17, 3.66, 6.89], [-4.75, 4.57, 8.45], [-3.17, 3.66, 10.01], [-4.75, 4.57, 13.06], [-3.17, 3.66, 14.63], [-4.75, 4.57, 16.19], [-3.17, 3.66, 19.27], [-4.75, 4.57, 20.83], [-3.17, 3.66, 22.4], [-3.15, 5.46, 25.49], [-1.56, 4.56, 27.05], [-3.16, 5.46, 28.62], [-7.92, 0.91, 6.89], [-0.0, 1.83, 8.45], [-7.92, 0.91, 10.01], [0.0, 1.83, 13.06], [-7.92, 0.91, 14.63], [0.0, 1.83, 16.19], [-7.92, 0.91, 19.27], [0.0, 1.83, 20.83], [-7.92, 0.91, 22.4], [-7.9, 2.73, 25.5], [-6.29, 1.8, 27.04], [-7.86, 2.73, 28.6], [-9.5, 3.66, 6.89], [-1.58, 4.57, 8.45], [-9.5, 3.66, 10.01], [-1.58, 4.57, 13.06], [0.0, 3.66, 14.63], [-1.58, 4.57, 16.19], [0.0, 3.66, 19.27], [-1.58, 4.57, 20.83], [0.0, 3.66, 22.4], [-9.48, 5.48, 25.5], [-7.89, 4.57, 27.06], [-9.48, 5.47, 28.64], [-7.0, 1.11, 53.67], [-7.01, 3.93, 53.67], [-2.29, 2.52, 53.5], [-5.57, 5.26, 53.26], [-4.04, 3.9, 52.86], [-4.04, 1.14, 52.87], [-8.68, 5.27, 52.64], [-7.27, 2.52, 52.31], [-1.2, 3.88, 52.1], [-1.2, 1.17, 52.1], [-4.54, 2.52, 51.45], [-2.95, 5.26, 51.13], [-7.8, 1.17, 50.85], [-7.81, 3.87, 50.85], [-6.36, 5.26, 50.47], [-0.39, 2.52, 50.18], [-4.91, 3.92, 50.02], [-4.92, 1.12, 50.02], [-2.12, 1.13, 49.05], [-2.12, 3.92, 49.06], [-6.67, 2.52, 48.89], [-0.71, 5.26, 48.51], [-8.79, 3.85, 48.13], [-8.79, 1.18, 48.12], [-4.15, 5.27, 47.91], [-2.52, 2.53, 47.61], [-5.91, 3.89, 47.15], [-5.91, 1.15, 47.15], [-9.3, 2.52, 46.69], [-7.67, 5.26, 46.39], [-3.03, 1.2, 46.17], [-3.03, 3.87, 46.18], [-1.61, 5.27, 45.79], [-5.16, 2.52, 45.39], [-0.19, 3.93, 45.26], [-0.18, 1.12, 45.26], [-6.88, 1.12, 44.27], [-6.89, 3.93, 44.27], [-1.91, 2.53, 44.14], [-5.46, 5.26, 43.74], [-4.04, 3.85, 43.36], [-4.04, 1.18, 43.35], [-8.9, 5.27, 43.14], [-7.27, 2.53, 42.84], [-1.16, 3.89, 42.38], [-1.16, 1.15, 42.38], [-4.54, 2.52, 41.92], [-2.92, 5.26, 41.62], [-7.78, 1.2, 41.4], [-7.78, 3.87, 41.41], [-6.36, 5.27, 41.02], [-0.41, 2.52, 40.61], [-4.94, 3.93, 40.49], [-4.93, 1.12, 40.48], [-2.13, 1.12, 39.5], [-2.14, 3.93, 39.5], [-6.66, 2.53, 39.37], [-0.71, 5.26, 38.97], [-8.79, 3.85, 38.58], [-8.79, 1.18, 38.58], [-4.15, 5.27, 38.36], [-2.52, 2.53, 38.06], [-5.91, 3.89, 37.61], [-5.91, 1.15, 37.6], [-9.3, 2.52, 37.14], [-7.67, 5.26, 36.85], [-3.03, 1.2, 36.63], [-3.03, 3.87, 36.63], [-1.61, 5.27, 36.24], [-5.14, 2.52, 35.86], [-0.2, 3.92, 35.7], [-0.2, 1.13, 35.7], [-6.89, 1.12, 34.76], [-6.89, 3.93, 34.76], [-1.93, 2.53, 34.53], [-5.45, 5.27, 34.26], [-4.0, 3.88, 33.88], [-4.01, 1.17, 33.87], [-8.9, 5.27, 33.64], [-7.24, 2.53, 33.34], [-1.13, 3.89, 32.68], [-1.13, 1.16, 32.69], [-4.56, 2.53, 32.44], [-3.1, 5.27, 32.09], [-7.77, 1.15, 31.95], [-7.77, 3.91, 31.96], [-6.3, 5.27, 31.51], [-9.5, 2.52, 31.27], [-4.84, 3.96, 31.1], [-4.85, 1.11, 31.08]], "largest_force_eV_per_A": 0.034}, "notes_on_the_results": {"warnings": ["The joined cell has rearranged, moving an atom of S in WS₂ by 1.9 Å, and another search could end elsewhere.", "Alone, the slab of WS₂ has rearranged, moving an atom of S by 1.8 Å, much as in the joined cell. Its bare levels are that slab's, and the work is measured against it."]}, "run_times": ["structure search with the learned potential PET-MAD and D3 (162 atoms): 246 s on 16 vCPUs (AMD EPYC).", "r²SCAN+rVV10 potentials and edges of a bulk crystal in our DFT code, 2 runs (6 to 18 atoms): 7 to 8 s each on 16 vCPUs (AMD EPYC).", "HSE06 band edges of a bulk crystal in our DFT code, 2 runs (6 to 18 atoms): 10 to 20 s each on 16 vCPUs (AMD EPYC, Intel Xeon).", "r²SCAN+rVV10 relaxation of a slab in our DFT code, 5 runs (72 to 162 atoms): 68 to 1,086 s each on 16 vCPUs (AMD EPYC, Intel Xeon).", "r²SCAN+rVV10 single point of a slab in our DFT code, 5 runs (72 to 162 atoms): 37 to 341 s each on 16 vCPUs (AMD EPYC, Intel Xeon)."]}